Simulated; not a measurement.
{"title": "Ordered monolayers of R–SiMe₂(NMe₂) (R = phenyl) on hydroxylated monoclinic ZrO₂(-111), with 4.5 bridging OH per nm²", "method": "Plane-wave PAW DFT in VASP 6.6.1, at 0 K with no vibrations. rev-vdW-DF2 relaxed the structures, and r²SCAN+rVV10, optB88-vdW and BEEF-vdW are single points on those. The three vdW-DFs use VASP's recommended PAW datasets at 500 eV, and r²SCAN+rVV10 harder ones at 600 eV. The single points have real-space projectors, a dipole correction and on a metal a finer mesh of k-points than the relaxations. Smearing is Gaussian, of 0.15 eV on a metal and otherwise 0.03, and energies are extrapolated to none. At each density, rigid molecules with extended chains were packed from random starts, the learned potential PET-MAD-S with D3 relaxed and varied the best of those, and DFT relaxed the lowest few. The free molecule is the lowest of up to four conformers, with its chain extended.", "known_errors": "This kind of calculation missed our marks against measured monolayers, each of which was compared at its measured density, or else at the one with the lowest energy per molecule. For 33 layers the change of work function was off by 0.5 to 0.6 eV (69 to 87%, by the functional), mostly too negative, which is about as poor as guessing one value. Only 8 of those were measured from a clean face, and there rev-vdW-DF2 was off by 0.4 eV (56%). The tilts of 22 were off by 23° (109%), mostly too large. The thicknesses of 13 were off by 18%, and the densities of 18 by 19%, both mostly too small. The energies are unchecked. A second, harder search of 55 random layers found a packing over 0.1 eV lower for 3 of them, by up to 0.3 eV (16%). It moved their changes of work function, which depend strongly on the packing, by about 0.14 eV (12%) on average, and by up to 1.6 eV. Finer k-points moved 16 layers' energies by at most 0.02 eV (0.3% on average). The layer is a perfect crystal with at most three molecules in its cell, on a flat face. So small a cell can space the heads unevenly, which overstates a layer's crowding. A real layer has disordered chains, domains and pinholes, and may rebuild the face, as thiolates do on Cu, Ag and Au by binding adatoms. The search started from the stated form of the head, with acidic protons free to move, so another form may be lower. No barrier to forming the layer, or to its falling apart, was calculated. The energies leave out the entropy that a gas loses on binding, and any solvent, so they don't by themselves say which density forms. ", "face": {"name": "hydroxylated monoclinic ZrO₂(-111), with 4.5 bridging OH per nm²", "made": "The slab was cut from the bulk crystal, with 3 trilayers, of which the lowest is held. Water was split on it, at places that were sought with the learned potential PET-MAD and ranked in r²SCAN+rVV10. Its back has the same ending, which is held too. It keeps the lattice constants of r²SCAN+rVV10, and was relaxed again in each layer's own cell.", "caveat": "Every OH bridges two Zr, whereas half of those on the like face of HfO₂ are terminal, so the two differ in their sites as well as their cation."}, "molecule": {"formula": "C₁₀H₁₇NSi", "smiles": "CN(C)[Si](C)(C)c1ccccc1", "R": "phenyl"}, "equation": "O–H* + R–SiMe₂(NMe₂) → O–SiMe₂R* + HNMe₂", "notation": "* marks what is on the face, and a negative energy is downhill from the clean face and the gas. A tilt is from the face's normal, and the thickness runs from the clean face's highest atom to each molecule's highest, both other than H, and is averaged over the cell's molecules. The change of work function is that of the vacuum level over the face, against that under the slab. It leaves out band bending.", "layers": [{"molecules_per_nm²": 2.25, "area_per_molecule_Å²": 44.3, "molecules_in_the_cell": 1, "k_points": "3×3", "energy_of_the_equation_per_molecule_eV": {"rev-vdW-DF2": -1.19, "r²SCAN+rVV10": -1.34, "optB88-vdW": -1.45, "BEEF-vdW": -0.97}, "energy_per_area_in_rev-vdW-DF2_eV_per_nm²": -2.7, "change_of_work_function_eV": {"rev-vdW-DF2": -0.47, "r²SCAN+rVV10": -0.46, "optB88-vdW": -0.47, "BEEF-vdW": -0.45}, "tilt_of_each_tail_degrees": [52], "thickness_Å": 4.1, "each_molecule's_bonds_to_the_face_Å": ["Si–O 1.67"], "packings_relaxed_with_the_potential": 80, "DFT's_other_packings_above_it_eV_per_molecule": [0.08, 0.09]}], "structure_of_one_layer": {"molecules_per_nm²": 2.25, "cell_Å": [[6.32, 3.705, 0.0], [-5.65, 3.705, 0.0], [0.0, 0.0, 36.0]], "atoms_Å": ["O -0.31 2.76 1.40 held", "H 0.14 2.00 1.00 held", "O -4.02 3.33 1.66 held", "H 1.79 6.41 1.13 held", "O 5.01 4.13 2.31 held", "O 2.50 4.40 2.56 held", "O -1.50 4.38 2.63 held", "Zr -2.29 2.35 2.65 held", "Zr 3.74 2.63 3.04 held", "Zr 0.57 3.81 3.10 held", "O 1.75 2.01 3.18 held", "Zr 0.50 0.40 3.40 held", "O 0.24 5.85 3.74 held", "O -0.66 2.23 4.03 held", "O -3.40 3.07 4.24 held", "O 3.79 3.02 4.99", "O 1.04 3.90 5.32", "O 0.24 0.32 5.56", "Zr -0.09 5.74 5.85", "O -1.41 4.17 6.02", "Zr -0.28 2.34 6.19", "Zr -3.36 3.55 6.28", "O -2.22 1.72 6.45", "Zr 2.77 3.86 6.60", "O 1.77 1.87 6.91", "O 1.65 5.69 7.13", "O 4.53 2.87 7.46", "O -0.22 2.87 8.23", "O -2.96 3.66 8.43", "O 2.46 3.76 8.72", "Zr 1.53 1.78 9.07", "O 0.25 0.18 9.22", "Zr 2.10 5.78 9.36", "Zr 4.59 3.27 9.40", "Zr -1.35 3.54 9.82", "O -2.13 1.52 9.87", "O 0.18 5.21 9.89", "O -2.33 5.46 10.16", "O 0.44 2.57 10.80", "O -3.42 3.12 11.08", "H -3.92 3.81 11.56", "Si 0.72 2.90 12.41", "C -0.72 3.95 12.99", "C 2.35 3.75 12.71", "C 0.65 1.32 13.43", "C 1.74 0.85 14.18", "C 1.63 -0.25 15.03", "C 0.40 -0.89 15.17", "C -0.71 -0.43 14.45", "C -0.58 0.65 13.58", "H -0.65 4.07 14.08", "H -0.71 4.95 12.53", "H -1.69 3.46 12.78", "H 3.19 3.11 12.38", "H 2.43 4.72 12.21", "H 2.47 3.94 13.79", "H 2.71 1.36 14.10", "H 2.50 -0.61 15.58", "H 0.30 -1.75 15.85", "H -1.68 -0.92 14.57", "H -1.46 1.00 13.03"]}, "run_times": ["rev-vdW-DF2 relaxation of a molecule in VASP, with the learned potential PET-MAD-S choosing the steps, 2 runs (29 atoms): 365 to 416 s each on 32 vCPUs (AMD EPYC).", "single points of a molecule in VASP, in rev-vdW-DF2, optB88-vdW, BEEF-vdW (29 atoms): 282 s on 32 vCPUs (AMD EPYC).", "single points of a molecule in VASP, in r²SCAN+rVV10 (29 atoms): 489 s on 32 vCPUs (AMD EPYC).", "rev-vdW-DF2 relaxation of a molecule in VASP, with the learned potential PET-MAD-S choosing the steps (10 atoms): 458 s on 8 vCPUs (AMD EPYC).", "single points of a molecule in VASP, in rev-vdW-DF2, optB88-vdW, BEEF-vdW (10 atoms): 708 s on 8 vCPUs (AMD EPYC).", "single points of a molecule in VASP, in r²SCAN+rVV10 (10 atoms): 599 s on 8 vCPUs (AMD EPYC).", "search over packings with the learned potential PET-MAD-S and D3 (61 atoms): 327 s on 16 vCPUs (Intel Xeon).", "rev-vdW-DF2 relaxation in VASP, with the learned potential PET-MAD-S choosing the steps, 3 runs (61 atoms): 344 to 570 s each on 32 vCPUs (AMD EPYC, Intel Xeon).", "rev-vdW-DF2 relaxation in VASP, with the learned potential PET-MAD-S choosing the steps, 2 runs (42 atoms): 496 to 589 s each on 16 vCPUs (AMD EPYC).", "single points in VASP, in rev-vdW-DF2, optB88-vdW, BEEF-vdW (61 atoms): 583 s on 32 vCPUs (AMD EPYC).", "single points in VASP, in r²SCAN+rVV10, 2 runs (42 to 61 atoms): 494 to 858 s each on 32 vCPUs (AMD EPYC).", "single points in VASP, in rev-vdW-DF2, with spin (61 atoms): 354 s on 32 vCPUs (Intel Xeon).", "single points in VASP, in rev-vdW-DF2, optB88-vdW, BEEF-vdW (42 atoms): 711 s on 16 vCPUs (Intel Xeon)."]}